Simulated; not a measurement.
{"material": "Pm-3n Mo₃Ge(110) on P-4m2 InGaSb₂(112) [zincblende (110)]", "family": "metals on semiconductors and insulators", "design": {"substrate": "InGaSb2", "film": "Mo3Ge", "fit": 1}, "method": "One abrupt interface between two stoichiometric slabs in vacuum, at 0 K, with the film strained to the substrate. Indices are on the axes of each space group's standard setting. Each crystal was relaxed beforehand in r²SCAN+rVV10 in VASP. The learned potential PET-MAD ranked its faces and endings, and with D3 chose the arrangement, and but for magnetic metals and some other magnets set the film's thinning and inner displacements and each slab's far face, which DFT holds as they are. r²SCAN+rVV10 in our DFT code (PAW, 480 eV, dipole correction) relaxed up to 6 Å on each side of the interface, and the same atoms of each slab alone, for up to three pairs of endings. The values are those of the pair with the highest work of separation less the cost of its two cuts, which is the potential's less what the bare slabs gain in DFT. Band edges are those of the unstrained bulk crystals in HSE06, plus any spin–orbit shift from r²SCAN in VASP, lined up by the atoms' potentials in each slab's middle, and followed to the interface along any field there.", "check_against_measurements": {"summary": "The barriers were compared with published measurements on 249 pairs, whatever face was measured and with a pair's two barriers related by its measured gap, and were 0.45 eV off for electrons and 0.53 for holes (root mean square), with the largest misses on wide gaps. Their differences between two substrates under one metal beat predicting none, though for electrons only narrowly without the gaps of over 5 eV, but those between two metals on one substrate didn't: they were 0.44 eV off against 0.38, though 70% of those measured at 0.2 eV or more had the right sign. The works were compared with those of 62 pairs, mostly from liquid drops on ceramics or glass and then raised by 28% (the median by which the solid metals' calculated surface energies exceed their liquids' measured surface tensions), and were 0.76 J/m² too high on average, most of all on nitrides, SiC and diamond, and their differences were worse than predicting none (1.04 against 0.54 J/m²). The dipole is unchecked. Where two metals' barriers were calculated to differ by 0.65 eV or more, the measured difference was typically a third of that, so a ranking of metals is the calculation's, and may not hold in real contacts. The 25 electron barriers that were calculated at 0.6 eV or less, with 1.5 eV or more for holes, were 0.5 eV too low on average. About a fifth of the library was added after this comparison: most of its magnets, ordered alloys and semimetals, every crystal of over 24 atoms, and those with Pr, Nd or a noble gas. Eleven electron barriers with those metals, seven of them Cr's, were then 0.77 eV off, or 0.43 without Cr on BN, which was 2.2 eV too low. Three more were stopped unfinished.", "properties": {"electron barrier": {"bar": "missed, with an error in a change of substrate of 0.63 eV, against a bar of 0.40 and 1.31 for predicting no change", "least_change_taken_as_resolved": "0.65 eV"}, "hole barrier": {"bar": "missed, with an error in a change of substrate of 0.80 eV, against a bar of 0.40 and 1.71 for predicting no change", "least_change_taken_as_resolved": "0.8 eV"}}, "failed": {"a barrier's change between two metals on one substrate": "an error of 0.44 eV, against a bar of 0.40 and 0.38 for predicting no change", "work of separation": "an error in a change of 1.04 J/m², against a bar of 0.45 and 0.54 for predicting no change"}}, "known_limit": "Against measurements of liquid metals on crystals with a gap, this method's works of separation did worse than predicting no change. They are those of ideal, clean faces, and can be many times the measured ones, above all on diamond, SiC and nitrides.", "warnings": ["InGaSb₂ is a small ordered cell, which stands for a crystal whose mixed atoms are usually disordered. Its gap and band edges may differ from a random one's by a few tenths of an eV.", "Nothing tests how far the two crystals would react in time, or whether this interface could be grown. Other faces, endings or oxygen contents can give very different values."], "caution": "Some of these results are doubtful; see the notes after them.", "substrate": {"formula": "InGaSb2", "space_group": "P-4m2", "lattice_lengths_A": [4.445, 4.445, 6.388], "face": "(112)", "cells_in_the_ending": 1, "outer_planes_before_relaxing": "InGaSb₂, InGaSb₂ at 2.3 Å", "on_the_relaxed_bare_face": "each element's outermost atom lies at a depth of 0.0 Å for Sb, 0.8 Å for In and 0.9 Å for Ga", "hse06_gap_eV": 0.11, "r2scan_rvv10_gap_without_spin_orbit_coupling_eV": 0.06, "spin_orbit_coupling_included": true, "bare_ionisation_energy_eV": 4.49, "bare_electron_affinity_eV": 4.38}, "film": {"formula": "Mo3Ge", "space_group": "Pm-3n", "lattice_lengths_A": [4.932, 4.932, 4.932], "face": "(110)", "cells_in_the_ending": 1, "outer_planes_before_relaxing": "Mo₂, Mo₂ at 0.9 Å, Mo₂ at 1.7 Å, Ge₂ at 2.6 Å", "on_the_relaxed_bare_face": "each element's outermost atom lies at a depth of 0.0 Å for Mo and 2.4 Å for Ge", "note": "The lattice lengths are the unstrained crystal's, and the bare levels the strained film's.", "bare_work_function_eV": 3.94}, "fit": "3 cells of Mo₃Ge(110) on 2 of InGaSb₂(112), with [1-11] along [11-1], in 112.7 Å² and 176 atoms; the film is strained by +4.9% and +4.1% in the plane and −2.9% along its normal", "values": {"electron_barrier_eV": -0.07, "hole_barrier_eV": 0.18, "work_of_separation_J_per_m2": 3.05, "shortest_distance_across_A": 2.64, "interface_dipole_eV": -0.37}, "standard_errors": {"electron_barrier_eV": 0.2, "hole_barrier_eV": 0.2, "interface_dipole_eV": 0.2}, "definitions": {"electron_barrier_eV": "The substrate's conduction edge less the Fermi level.", "hole_barrier_eV": "The Fermi level less the substrate's valence edge.", "work_of_separation_J_per_m2": "The energy to part the interface into two relaxed slabs, with the film still strained.", "shortest_distance_across_A": "The shortest distance between an atom of the substrate and one of the film.", "interface_dipole_eV": "How far joining raises the film's levels against the substrate's, from where a common vacuum level puts them.", "standard_errors": "Rough allowances for tied endings, a field in a slab, charge in r²SCAN's bands or a semimetal's gap on the k-mesh. They aren't statistical, and leave out the method's own error."}, "search": ["the learned potential PET-MAD, with D3's dispersion, relaxed 64 placings of 3 pairs of endings, and has a work of separation of 3.04 J/m² for this one", "InGaSb₂ ends, before relaxing and in one cell of its face, in InGaSb₂, InGaSb₂ at 2.3 Å", "Mo₃Ge ends, before relaxing and in one cell of its face, in Mo₂, Mo₂ at 0.9 Å, Mo₂ at 1.7 Å, Ge₂ at 2.6 Å", "InGaSb₂'s indices are on its ordered cell's axes, and its (112) is the (110) face of its parent zincblende"], "other_endings": ["in the same DFT with Mo₃Ge ending in Ge, Mo₂ at 0.9 Å, Mo₂ at 1.7 Å, Mo₂ at 2.6 Å (the cut goes through a plane of Ge₂, and leaves it partly filled, with Ge), which ranks 1.11 J/m² behind: electron barrier 0.16 eV, hole barrier −0.05 eV, dipole +0.06 eV and work of separation 1.97 J/m², with a bare work function of 4.61 eV for Mo₃Ge and Ge–Ga nearest across (its joined cell's furthest atom, of Sb, moved 2.14 Å; less sure, for charge in r²SCAN's own bands, a negative barrier, a rearranged joined cell and the start of a reaction or of mixing)"], "bonding": "shortest distance across 2.64 Å (Mo–Ga, the film's atom first); contacts within 1.17 times their covalent radii and 0.7 Å of both atoms' shortest: Mo–Ga 10.7 per nm² at 2.64–3.11 Å, Mo–Sb 16.9 per nm² at 2.71–3.17 Å, Mo–In 10.7 per nm² at 2.74–3.16 Å", "structure": {"cell_A": [[0.0, 8.962, 0.0], [-12.571, 0.0, 0.0], [0.0, 0.0, 48.0]], "symbols": "Sb In Ga Sb Sb In Ga Sb Sb In Ga Sb Sb In Ga Sb Sb In Ga Sb Sb In Ga Sb Sb In Ga Sb Sb In Ga Sb Sb In Ga Sb Sb In Ga Sb Sb In Ga Sb Sb In Ga Sb Sb In Ga Sb Sb In Ga Sb Sb In Ga Sb Sb In Ga Sb Sb In Ga Sb Sb In Ga Sb Sb In Ga Sb Sb In Ga Sb Ge Ge Mo Mo Mo Mo Mo Mo Ge Ge Mo Mo Mo Mo Mo Mo Ge Ge Mo Mo Mo Mo Mo Mo Ge Ge Mo Mo Mo Mo Mo Mo Ge Ge Mo Mo Mo Mo Mo Mo Ge Ge Mo Mo Mo Mo Mo Mo Ge Ge Mo Mo Mo Mo Mo Mo Ge Ge Mo Mo Mo Mo Mo Mo Ge Ge Mo Mo Mo Mo Mo Mo Ge Ge Mo Mo Mo Mo Mo Mo Ge Ge Mo Mo Mo Mo Mo Mo Ge Ge Mo Mo Mo Mo Mo Mo", "substrate_atoms": 80, "positions_from_the_learned_potential_A": [[-4.79, 8.56, 6.99], [-3.61, 1.99, 7.83], [-3.58, 6.4, 7.89], [-5.01, 4.32, 7.14], [-1.52, 6.37, 9.52], [-6.2, 8.69, 9.46], [-6.25, 4.2, 9.51], [-1.53, 2.04, 9.67], [-4.71, 4.15, 11.73], [-3.14, 6.47, 11.8], [-3.14, 1.99, 11.8], [-4.71, 8.79, 11.88], [-1.57, 1.94, 13.97], [-6.29, 4.26, 14.04], [-6.29, 8.74, 14.04], [-1.57, 6.58, 14.12], [-4.71, 8.7, 16.21], [-3.14, 2.06, 16.28], [-3.14, 6.54, 16.28], [-4.71, 4.38, 16.36], [-1.57, 6.5, 18.45], [-6.29, 8.82, 18.52], [-6.29, 4.34, 18.52], [-1.57, 2.17, 18.6], [-4.71, 4.29, 20.69], [-3.14, 6.61, 20.76], [-3.14, 2.13, 20.76], [-4.71, 8.93, 20.84], [-1.58, 2.01, 22.9], [-6.27, 4.51, 23.07], [-6.34, 8.86, 22.95], [-1.44, 6.65, 23.01], [-4.55, 8.67, 24.96], [-3.02, 2.04, 25.3], [-2.89, 6.61, 25.18], [-4.46, 4.46, 25.35], [-1.44, 7.06, 27.48], [-5.56, 8.3, 27.52], [-5.4, 4.08, 27.87], [-1.35, 2.62, 27.58], [-11.08, 8.56, 6.99], [-9.89, 1.99, 7.83], [-9.87, 6.4, 7.89], [-11.29, 4.32, 7.14], [-7.8, 6.37, 9.52], [-12.49, 8.69, 9.46], [-12.53, 4.2, 9.51], [-7.81, 2.04, 9.67], [-11.0, 4.15, 11.73], [-9.43, 6.47, 11.8], [-9.43, 1.99, 11.8], [-11.0, 8.79, 11.88], [-7.86, 1.94, 13.97], [0.0, 4.26, 14.04], [0.0, 8.74, 14.04], [-7.86, 6.58, 14.12], [-11.0, 8.7, 16.21], [-9.43, 2.06, 16.28], [-9.43, 6.54, 16.28], [-11.0, 4.38, 16.36], [-7.86, 6.5, 18.45], [0.0, 8.82, 18.52], [0.0, 4.34, 18.52], [-7.86, 2.17, 18.6], [-11.0, 4.29, 20.69], [-9.43, 6.61, 20.76], [-9.43, 2.13, 20.76], [-11.0, 8.93, 20.84], [-7.8, 2.11, 22.88], [-12.57, 4.28, 23.02], [-12.55, 8.87, 23.01], [-8.0, 6.77, 23.15], [-11.4, 8.72, 25.51], [-9.72, 2.08, 24.86], [-9.85, 6.56, 25.2], [-11.3, 4.3, 25.57], [-7.63, 5.13, 26.29], [-9.78, 1.14, 27.64], [-9.88, 5.76, 27.84], [-6.95, 1.73, 26.8], [-1.38, 7.09, 41.01], [-1.42, 2.66, 41.01], [-3.05, 5.0, 40.3], [-3.94, 1.77, 40.3], [-1.4, 0.4, 39.45], [-11.88, 1.89, 39.45], [-1.99, 3.48, 38.62], [-5.0, 3.29, 38.62], [-3.49, 1.13, 37.78], [-11.89, 8.63, 37.79], [-0.87, 1.88, 36.97], [-1.93, 7.88, 36.96], [-3.5, 3.39, 36.11], [-1.4, 4.88, 36.11], [-12.4, 0.4, 35.26], [-2.97, 0.39, 35.26], [-1.4, 7.12, 34.41], [-1.4, 2.64, 34.42], [-2.95, 4.85, 33.58], [-4.03, 1.91, 33.57], [-1.39, 0.39, 32.72], [-11.87, 1.9, 32.72], [-1.92, 3.37, 31.87], [-5.07, 3.37, 31.88], [-3.48, 1.1, 31.08], [-11.88, 8.66, 31.03], [-0.81, 1.8, 30.16], [-1.98, 7.92, 30.15], [-3.44, 3.35, 29.5], [-1.4, 4.89, 29.43], [-12.38, 0.14, 28.43], [-3.02, 0.52, 28.57], [-9.76, 1.12, 41.01], [-9.8, 5.65, 41.01], [-11.44, 7.99, 40.3], [-12.32, 4.76, 40.3], [-9.78, 3.38, 39.45], [-7.69, 4.88, 39.45], [-10.37, 6.47, 38.62], [-0.81, 6.28, 38.62], [-11.87, 4.12, 37.78], [-7.7, 2.66, 37.79], [-9.25, 4.87, 36.97], [-10.31, 1.9, 36.96], [-11.88, 6.38, 36.11], [-9.78, 7.87, 36.11], [-8.21, 3.39, 35.26], [-11.35, 3.38, 35.26], [-9.78, 1.15, 34.41], [-9.78, 5.63, 34.42], [-11.35, 7.87, 33.57], [-12.41, 4.9, 33.57], [-9.78, 3.39, 32.72], [-7.69, 4.87, 32.73], [-10.32, 6.39, 31.89], [-0.86, 6.37, 31.87], [-11.88, 4.13, 31.05], [-7.67, 2.62, 31.0], [-9.24, 4.86, 30.24], [-10.35, 2.04, 30.17], [-11.91, 6.41, 29.44], [-9.77, 7.86, 29.5], [-8.12, 3.46, 28.52], [-11.48, 3.65, 28.45], [-5.57, 4.1, 41.01], [-5.61, 8.63, 41.01], [-7.24, 2.02, 40.3], [-8.13, 7.74, 40.3], [-5.59, 6.37, 39.45], [-3.5, 7.87, 39.45], [-6.18, 0.5, 38.62], [-9.19, 0.3, 38.62], [-7.68, 7.11, 37.78], [-3.5, 5.64, 37.79], [-5.06, 7.85, 36.97], [-6.12, 4.89, 36.96], [-7.69, 0.4, 36.11], [-5.59, 1.89, 36.11], [-4.02, 6.38, 35.26], [-7.16, 6.37, 35.26], [-5.59, 4.13, 34.41], [-5.59, 8.62, 34.42], [-7.15, 1.88, 33.56], [-8.23, 7.9, 33.58], [-5.59, 6.37, 32.75], [-3.49, 7.86, 32.73], [-6.11, 0.41, 31.86], [-9.27, 0.42, 31.86], [-7.66, 7.14, 31.13], [-3.49, 5.61, 31.11], [-4.99, 7.76, 30.18], [-6.18, 4.95, 30.2], [-7.65, 0.35, 29.41], [-5.51, 1.85, 29.4], [-3.87, 6.18, 28.63], [-7.36, 6.46, 28.62]], "relaxed_positions_A": [[-4.79, 8.56, 6.99], [-3.61, 1.99, 7.83], [-3.58, 6.4, 7.89], [-5.01, 4.32, 7.14], [-1.52, 6.37, 9.52], [-6.2, 8.69, 9.46], [-6.25, 4.2, 9.51], [-1.53, 2.04, 9.67], [-4.71, 4.15, 11.73], [-3.14, 6.47, 11.8], [-3.14, 1.99, 11.8], [-4.71, 8.79, 11.88], [-1.57, 1.94, 13.97], [-6.29, 4.26, 14.04], [-6.29, 8.74, 14.04], [-1.57, 6.58, 14.12], [-4.71, 8.7, 16.21], [-3.14, 2.06, 16.28], [-3.14, 6.54, 16.28], [-4.71, 4.38, 16.36], [-1.57, 6.5, 18.45], [-6.29, 8.82, 18.52], [-6.29, 4.34, 18.52], [-1.57, 2.17, 18.6], [-4.71, 4.29, 20.69], [-3.14, 6.61, 20.76], [-3.14, 2.13, 20.76], [-4.71, 8.93, 20.84], [-1.59, 1.97, 22.88], [-6.26, 4.47, 23.07], [-6.31, 8.84, 22.98], [-1.43, 6.65, 22.96], [-4.53, 8.69, 24.99], [-3.02, 2.1, 25.28], [-2.84, 6.63, 25.17], [-4.48, 4.5, 25.34], [-1.46, 7.07, 27.52], [-5.53, 8.32, 27.55], [-5.38, 4.15, 27.88], [-1.38, 2.63, 27.6], [-11.08, 8.56, 6.99], [-9.89, 1.99, 7.83], [-9.87, 6.4, 7.89], [-11.29, 4.32, 7.14], [-7.8, 6.37, 9.52], [-12.49, 8.69, 9.46], [-12.53, 4.2, 9.51], [-7.81, 2.04, 9.67], [-11.0, 4.15, 11.73], [-9.43, 6.47, 11.8], [-9.43, 1.99, 11.8], [-11.0, 8.79, 11.88], [-7.86, 1.94, 13.97], [0.0, 4.26, 14.04], [0.0, 8.74, 14.04], [-7.86, 6.58, 14.12], [-11.0, 8.7, 16.21], [-9.43, 2.06, 16.28], [-9.43, 6.54, 16.28], [-11.0, 4.38, 16.36], [-7.86, 6.5, 18.45], [0.0, 8.82, 18.52], [0.0, 4.34, 18.52], [-7.86, 2.17, 18.6], [-11.0, 4.29, 20.69], [-9.43, 6.61, 20.76], [-9.43, 2.13, 20.76], [-11.0, 8.93, 20.84], [-7.82, 2.1, 22.91], [-12.6, 4.25, 22.98], [-12.52, 8.85, 23.02], [-7.98, 6.74, 23.14], [-11.39, 8.73, 25.52], [-9.83, 2.12, 24.83], [-9.84, 6.54, 25.17], [-11.37, 4.34, 25.53], [-7.68, 5.19, 26.33], [-9.79, 1.15, 27.68], [-9.86, 5.75, 27.89], [-6.97, 1.75, 26.88], [-1.37, 7.11, 41.06], [-1.41, 2.67, 41.06], [-3.05, 5.02, 40.35], [-3.93, 1.78, 40.35], [-1.39, 0.41, 39.49], [-11.87, 1.91, 39.49], [-1.98, 3.5, 38.67], [-4.99, 3.3, 38.67], [-3.48, 1.15, 37.83], [-11.88, 8.64, 37.83], [-0.86, 1.89, 37.01], [-1.92, 7.89, 37.01], [-3.49, 3.4, 36.15], [-1.39, 4.9, 36.15], [-12.39, 0.42, 35.3], [-2.96, 0.41, 35.3], [-1.39, 7.14, 34.46], [-1.39, 2.66, 34.46], [-2.93, 4.86, 33.64], [-4.03, 1.92, 33.62], [-1.37, 0.4, 32.77], [-11.86, 1.91, 32.79], [-1.9, 3.39, 31.93], [-5.06, 3.38, 31.94], [-3.45, 1.13, 31.12], [-11.86, 8.71, 31.07], [-0.8, 1.81, 30.21], [-1.96, 7.93, 30.25], [-3.43, 3.36, 29.56], [-1.37, 4.9, 29.49], [-12.37, 0.18, 28.5], [-2.97, 0.45, 28.64], [-9.75, 1.13, 41.06], [-9.8, 5.66, 41.06], [-11.43, 8.01, 40.35], [-12.32, 4.77, 40.35], [-9.78, 3.4, 39.49], [-7.68, 4.89, 39.49], [-10.36, 6.48, 38.67], [-0.8, 6.29, 38.67], [-11.86, 4.13, 37.83], [-7.69, 2.67, 37.83], [-9.24, 4.88, 37.01], [-10.3, 1.92, 37.01], [-11.87, 6.39, 36.15], [-9.77, 7.88, 36.15], [-8.2, 3.41, 35.3], [-11.34, 3.39, 35.3], [-9.77, 1.16, 34.46], [-9.77, 5.64, 34.46], [-11.35, 7.88, 33.63], [-12.4, 4.91, 33.62], [-9.77, 3.4, 32.79], [-7.68, 4.87, 32.81], [-10.32, 6.41, 31.95], [-0.84, 6.37, 31.93], [-11.87, 4.11, 31.09], [-7.67, 2.63, 31.06], [-9.23, 4.9, 30.33], [-10.31, 2.08, 30.21], [-11.9, 6.41, 29.5], [-9.78, 7.87, 29.55], [-8.18, 3.51, 28.59], [-11.44, 3.63, 28.48], [-5.56, 4.12, 41.06], [-5.61, 8.65, 41.06], [-7.24, 2.03, 40.35], [-8.12, 7.76, 40.35], [-5.58, 6.39, 39.49], [-3.49, 7.88, 39.49], [-6.17, 0.51, 38.67], [-9.18, 0.32, 38.67], [-7.67, 7.12, 37.83], [-3.5, 5.66, 37.83], [-5.05, 7.87, 37.01], [-6.11, 4.91, 37.01], [-7.68, 0.41, 36.15], [-5.58, 1.91, 36.15], [-4.01, 6.39, 35.3], [-7.15, 6.38, 35.3], [-5.58, 4.15, 34.46], [-5.58, 8.63, 34.46], [-7.13, 1.89, 33.6], [-8.23, 7.92, 33.64], [-5.59, 6.39, 32.8], [-3.49, 7.88, 32.79], [-6.09, 0.43, 31.92], [-9.26, 0.44, 31.92], [-7.67, 7.15, 31.19], [-3.49, 5.63, 31.16], [-5.0, 7.79, 30.25], [-6.19, 4.94, 30.27], [-7.63, 0.35, 29.46], [-5.52, 1.87, 29.46], [-3.88, 6.24, 28.72], [-7.3, 6.46, 28.7]], "largest_force_eV_per_A": 0.067}, "notes_on_the_results": {"warnings": ["r²SCAN inverts InGaSb₂'s bands, at least with spin–orbit coupling, so its shifts are those of its p and s levels at Γ, which were told apart once beforehand. Its edges are less sure for that.", "The Fermi level has reached r²SCAN's own conduction band, whose carriers hold it back, so the barriers are less sure. The edges are read just behind the relaxed atoms.", "A negative barrier's size isn't reliable, since the edges were corrected after the charge had settled, and the k-mesh misses the band's extremum. It means that there is little or no barrier, and that the other is about the gap.", "The joined cell has rearranged, moving an atom of Ga in InGaSb₂ by 3.0 Å, and another search could end elsewhere.", "The crystals have begun to react or mix, and the values include that. These atoms have lost at least half of their shortest bonds to their own crystal, and are bonded to the other: 1 Sb of InGaSb₂ (from In to Mo) and 1 Sb of InGaSb₂ (from Ga to Mo)."]}, "run_times": ["structure search with the learned potential PET-MAD and D3 (176 atoms): 607 s on 16 vCPUs (AMD EPYC).", "r²SCAN+rVV10 potentials and edges of a bulk crystal in our DFT code (4 atoms): 4 s on 16 vCPUs (AMD EPYC).", "HSE06 band edges of a bulk crystal in our DFT code (4 atoms): 6 s on 16 vCPUs (AMD EPYC).", "r²SCAN+rVV10 relaxation of a slab in our DFT code, 5 runs (80 to 176 atoms): 96 to 1,283 s each on 16 vCPUs (AMD EPYC, Intel Xeon).", "r²SCAN+rVV10 single point of a slab in our DFT code, 2 runs (176 atoms): 340 to 470 s each on 60 vCPUs (Intel Xeon).", "r²SCAN+rVV10 single point of a slab in our DFT code, 3 runs (80 to 96 atoms): 155 to 213 s each on 16 vCPUs (AMD EPYC, Intel Xeon)."]}